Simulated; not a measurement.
{"material": "P6₃/mmc AuSn(10-11) on P4₁2₁2 SiO₂(001)", "family": "metals on semiconductors and insulators", "design": {"substrate": "SiO2 P4_12_12", "film": "AuSn", "fit": 1}, "method": "One abrupt interface between two stoichiometric slabs in vacuum, at 0 K, with the film strained to the substrate. Indices are on the axes of each space group's standard setting. Each crystal was relaxed beforehand in r²SCAN+rVV10 in VASP. The learned potential PET-MAD ranked its faces and endings, and with D3 chose the arrangement, and but for magnetic metals and some other magnets set the film's thinning and inner displacements and each slab's far face, which DFT holds as they are. r²SCAN+rVV10 in our DFT code (PAW, 480 eV, dipole correction) relaxed up to 6 Å on each side of the interface, and the same atoms of each slab alone, for up to three pairs of endings. The values are those of the pair with the highest work of separation less the cost of its two cuts, which is the potential's less what the bare slabs gain in DFT. That pair's bare substrate is then looked up in a table, made once beforehand, of the slabs that this library's calculations relaxed for the same cut of that face. The lowest in the same cell and on the same k-mesh is taken, unless one on another mesh, or in a smaller cell that tiles this one, is clearly lower. Any with more paired anions is passed over. The table's slab is run as it stands, in this cell and on this k-mesh, and here it's 0.98 J/m² lower than the search's own. So the work of separation, the substrate's bare levels and the dipole are that slab's. The bare film is the search's own, and may not be its lowest. The film is then joined to that slab again, as it is wherever under 0.5 J/m² of work is left. On that build the new cell ends 0.05 J/m² below the first, so it's reported, and its positions from the learned potential are that placing's. The single points of both bare slabs are then that build's too, as are the bulk runs that line the slabs up. HSE06's edges are from an earlier build, and keep the places that they have there against the middle of r²SCAN+rVV10's gap. Band edges are those of the unstrained bulk crystals in HSE06, plus any spin–orbit shift, lined up by the atoms' potentials in each slab's middle, and followed to the interface along any field there.", "check_against_measurements": {"summary": "The barriers were compared with published measurements on 249 pairs, whatever face was measured and with a pair's two barriers related by its measured gap, and were 0.45 eV off for electrons and 0.53 for holes (root mean square), with the largest misses on wide gaps. Their differences between two substrates under one metal beat predicting none, though for electrons only narrowly without the gaps of over 5 eV, but those between two metals on one substrate didn't: they were 0.44 eV off against 0.38, though 70% of those measured at 0.2 eV or more had the right sign. The works were compared with those of 62 pairs, mostly from liquid drops on ceramics or glass and then raised by 28% (the median by which the solid metals' calculated surface energies exceed their liquids' measured surface tensions), and were 0.76 J/m² too high on average, most of all on nitrides, SiC and diamond, and their differences were worse than predicting none (1.04 against 0.54 J/m²). The dipole is unchecked. Where two metals' barriers were calculated to differ by 0.65 eV or more, the measured difference was typically a third of that, so a ranking of metals is the calculation's, and may not hold in real contacts. The 25 electron barriers that were calculated at 0.6 eV or less, with 1.5 eV or more for holes, were 0.5 eV too low on average. About a fifth of the library was added after this comparison: most of its magnets, ordered alloys and semimetals, every crystal of over 24 atoms, and those with Pr, Nd or a noble gas. Eleven electron barriers with those metals, seven of them Cr's, were then 0.77 eV off, or 0.43 without Cr on BN, which was 2.2 eV too low. Three more were stopped unfinished.", "properties": {"electron barrier": {"bar": "missed, with an error in a change of substrate of 0.63 eV, against a bar of 0.40 and 1.31 for predicting no change", "least_change_taken_as_resolved": "0.65 eV"}, "hole barrier": {"bar": "missed, with an error in a change of substrate of 0.80 eV, against a bar of 0.40 and 1.71 for predicting no change", "least_change_taken_as_resolved": "0.8 eV"}}, "failed": {"a barrier's change between two metals on one substrate": "an error of 0.44 eV, against a bar of 0.40 and 0.38 for predicting no change", "work of separation": "an error in a change of 1.04 J/m², against a bar of 0.45 and 0.54 for predicting no change"}}, "known_limit": "Against measurements of liquid metals on crystals with a gap, this method's works of separation did worse than predicting no change. They are those of ideal, clean faces, and can be many times the measured ones, above all on diamond, SiC and nitrides.", "warnings": ["Nothing tests how far the two crystals would react in time, or whether this interface could be grown. Other faces, endings or oxygen contents can give very different values."], "caution": "Some of these results are doubtful; see the notes after them.", "substrate": {"formula": "SiO2", "space_group": "P4_12_12", "lattice_lengths_A": [4.954, 4.954, 6.855], "face": "(001)", "cells_in_the_ending": 1, "outer_planes_before_relaxing": "O, Si at 1.3 Å, O at 1.7 Å, O at 2.5 Å", "on_the_relaxed_bare_face": "each element's outermost atom lies at a depth of 0.0 Å for O and 1.2 Å for Si", "hse06_gap_eV": 7.56, "r2scan_rvv10_gap_without_spin_orbit_coupling_eV": 6.27, "spin_orbit_coupling_included": false, "bare_ionisation_energy_eV": 9.39, "bare_electron_affinity_eV": 1.84}, "film": {"formula": "AuSn", "space_group": "P6_3/mmc", "lattice_lengths_A": [4.334, 4.334, 5.586], "face": "(10-11)", "cells_in_the_ending": 1, "outer_planes_before_relaxing": "AuSn, Sn at 0.5 Å, Au at 1.8 Å", "on_the_relaxed_bare_face": "each element's outermost atom lies at a depth of 0.0 Å for Sn and 0.3 Å for Au", "note": "The lattice lengths are the unstrained crystal's, and the bare levels the strained film's.", "bare_work_function_eV": 4.39}, "fit": "5 cells of AuSn(10-11) on 6 of SiO₂(001), with [2-1-1-3] along [110], in 147.2 Å² and 278 atoms; the film is strained by +2.2% and −1.2% in the plane and −0.5% along its normal", "values": {"electron_barrier_eV": 2.23, "hole_barrier_eV": 5.32, "work_of_separation_J_per_m2": 0.18, "shortest_distance_across_A": 2.74, "interface_dipole_eV": 0.32}, "standard_errors": {"electron_barrier_eV": 0.64, "hole_barrier_eV": 0.64, "work_of_separation_J_per_m2": 0.03, "shortest_distance_across_A": 0.35, "interface_dipole_eV": 0.64}, "definitions": {"electron_barrier_eV": "The substrate's conduction edge less the Fermi level.", "hole_barrier_eV": "The Fermi level less the substrate's valence edge.", "work_of_separation_J_per_m2": "The energy to part the interface into two relaxed slabs, with the film still strained.", "shortest_distance_across_A": "The shortest distance between an atom of the substrate and one of the film.", "interface_dipole_eV": "How far joining raises the film's levels against the substrate's, from where a common vacuum level puts them.", "standard_errors": "Rough allowances for tied endings or joined cells, a field in a slab, charge in r²SCAN's bands or a semimetal's gap on the k-mesh. They aren't statistical, and leave out the method's own error."}, "search": ["the learned potential PET-MAD, with D3's dispersion, relaxed 128 placings of 4 pairs of endings, and has a work of separation of 1.12 J/m² for the first joined cell, against its own bare slabs", "SiO₂ ends, before relaxing and in one cell of its face, in O, Si at 1.3 Å, O at 1.7 Å, O at 2.5 Å", "AuSn ends, before relaxing and in one cell of its face, in AuSn, Sn at 0.5 Å, Au at 1.8 Å"], "other_endings": ["with SiO₂ ending in O, Si at 0.4 Å, O at 0.9 Å, O at 1.7 Å, the search's own cells rank 0.08 J/m² behind in the same DFT, and that pair was taken no further", "with SiO₂ ending in O, Si at 0.4 Å, O at 0.9 Å, O at 1.7 Å and AuSn ending in Au, AuSn at 1.4 Å, Sn at 1.8 Å, the search's own cells rank 0.09 J/m² behind in the same DFT, and that pair was taken no further"], "bonding": "shortest distance across 2.74 Å (Sn–O, the film's atom first); contacts within 1.17 times their covalent radii and 0.7 Å of both atoms' shortest: none", "structure": {"cell_A": [[4.954, 4.954, 0.0], [-14.861, 14.861, 0.0], [0.0, 0.0, 44.8]], "symbols": "O Si O O Si O O Si O O Si O O Si O O Si O O Si O O Si O O Si O O Si O O Si O O Si O O Si O O Si O O Si O O Si O O Si O O Si O O Si O O Si O O Si O O Si O O Si O O Si O O Si O O Si O O Si O O Si O O Si O O Si O O Si O O Si O O Si O O Si O O Si O O Si O O Si O O Si O O Si O O Si O O Si O O Si O O Si O O Si O O Si O O Si O O Si O O Si O O Si O O Si O O Si O O Si O O Si O O Si O O Si O O Si O O Si O O Si O O Si O O Si O O Si O O Si O O Si O O Si O O Si O O Si O Au Sn Au Sn Au Sn Au Sn Au Sn Au Sn Au Sn Au Sn Au Sn Au Sn Au Sn Au Sn Au Sn Au Sn Au Sn Au Sn Au Sn Au Sn Au Sn Au Sn Au Sn Au Sn Au Sn Au Sn Au Sn Au Sn Au Sn Au Sn Au Sn Au Sn Au Sn Au Sn Au Sn Au Sn Au Sn Au Sn Au Sn Au Sn Au Sn Au Sn", "substrate_atoms": 198, "positions_from_the_learned_potential_A": [[-6.86, 11.21, 6.62], [-8.0, 10.85, 7.55], [-8.65, 14.36, 7.85], [-8.69, 11.84, 8.62], [-8.4, 13.36, 9.1], [-6.87, 13.54, 9.57], [-9.35, 13.69, 10.36], [-5.92, 13.9, 10.82], [-6.14, 10.48, 11.27], [-6.26, 12.95, 12.09], [-6.47, 11.42, 12.54], [-8.0, 11.21, 12.99], [-5.52, 11.08, 13.8], [-8.94, 10.87, 14.25], [-8.73, 14.29, 14.7], [-8.6, 11.82, 15.52], [-8.39, 13.35, 15.97], [-6.86, 13.56, 16.42], [-9.34, 13.69, 17.23], [-5.92, 13.9, 17.68], [-6.13, 10.48, 18.13], [-6.26, 12.95, 18.94], [-6.47, 11.42, 19.39], [-7.94, 11.24, 20.05], [-5.41, 11.09, 20.57], [-9.01, 10.97, 21.24], [-8.6, 14.43, 21.75], [-9.04, 12.01, 22.47], [-8.76, 13.48, 23.04], [-7.47, 13.37, 24.0], [-9.89, 14.05, 24.04], [-6.28, 12.3, 24.1], [-6.32, 11.12, 25.28], [-6.86, 16.16, 6.62], [-8.0, 15.8, 7.55], [-13.6, 14.36, 7.85], [-8.69, 16.8, 8.62], [-13.36, 13.36, 9.1], [-11.82, 13.54, 9.57], [-9.35, 18.65, 10.36], [-10.88, 13.9, 10.82], [-6.14, 15.43, 11.27], [-11.21, 12.95, 12.09], [-11.42, 11.42, 12.54], [-8.0, 16.16, 12.99], [-10.48, 11.08, 13.8], [-8.94, 15.83, 14.25], [-13.69, 14.29, 14.7], [-8.6, 16.77, 15.52], [-13.35, 13.35, 15.97], [-11.82, 13.56, 16.42], [-9.34, 18.64, 17.23], [-10.87, 13.9, 17.68], [-6.13, 15.43, 18.13], [-11.21, 12.95, 18.94], [-11.42, 11.42, 19.39], [-7.99, 16.13, 19.81], [-10.49, 11.04, 20.63], [-8.87, 15.9, 21.13], [-13.79, 14.45, 21.85], [-8.41, 16.92, 22.3], [-8.66, 18.33, 23.03], [-12.42, 13.84, 24.02], [-9.9, 18.15, 24.03], [-11.23, 14.9, 24.1], [-11.3, 16.08, 22.94], [-1.91, 6.25, 6.62], [-3.05, 5.9, 7.55], [-3.69, 9.41, 7.85], [-3.73, 6.89, 8.62], [-3.45, 8.41, 9.1], [-1.91, 8.59, 9.57], [-4.39, 8.74, 10.36], [-0.97, 8.94, 10.82], [-1.18, 5.52, 11.27], [-1.3, 8.0, 12.09], [-1.51, 6.47, 12.54], [-3.05, 6.26, 12.99], [-0.57, 6.13, 13.8], [-3.99, 5.92, 14.25], [-3.78, 9.34, 14.7], [-3.65, 6.86, 15.52], [-3.44, 8.39, 15.97], [-1.91, 8.6, 16.42], [-4.38, 8.73, 17.23], [-0.96, 8.94, 17.68], [-1.17, 5.52, 18.13], [-1.3, 8.0, 18.94], [-1.51, 6.47, 19.39], [-2.99, 6.28, 20.05], [-0.46, 6.13, 20.57], [-4.06, 6.01, 21.24], [-3.64, 9.48, 21.75], [-4.08, 7.05, 22.47], [-3.81, 8.53, 23.04], [-2.51, 8.41, 24.0], [-4.93, 9.09, 24.04], [-1.32, 7.35, 24.1], [-1.36, 6.17, 25.28], [-1.91, 11.21, 6.62], [-3.05, 10.85, 7.55], [-8.65, 9.41, 7.85], [-3.73, 11.84, 8.62], [-8.4, 8.41, 9.1], [-6.87, 8.59, 9.57], [-4.39, 13.69, 10.36], [-5.92, 8.94, 10.82], [-1.18, 10.48, 11.27], [-6.26, 8.0, 12.09], [-6.47, 6.47, 12.54], [-3.05, 11.21, 12.99], [-5.52, 6.13, 13.8], [-3.99, 10.87, 14.25], [-8.73, 9.34, 14.7], [-3.65, 11.82, 15.52], [-8.39, 8.39, 15.97], [-6.86, 8.6, 16.42], [-4.38, 13.69, 17.23], [-5.92, 8.94, 17.68], [-1.17, 10.48, 18.13], [-6.26, 8.0, 18.94], [-6.47, 6.47, 19.39], [-3.03, 11.18, 19.81], [-5.54, 6.08, 20.63], [-3.92, 10.94, 21.13], [-8.83, 9.49, 21.85], [-3.45, 11.96, 22.3], [-3.7, 13.37, 23.03], [-7.47, 8.89, 24.02], [-4.95, 13.19, 24.03], [-6.28, 9.95, 24.1], [-6.35, 11.12, 22.94], [-11.82, 16.16, 6.62], [-12.95, 15.8, 7.55], [1.26, 4.46, 7.85], [1.22, 1.94, 8.62], [1.5, 3.45, 9.1], [3.04, 3.63, 9.57], [0.56, 3.79, 10.36], [3.99, 3.99, 10.82], [-11.09, 15.43, 11.27], [-11.21, 17.91, 12.09], [-11.42, 16.37, 12.54], [-12.95, 16.16, 12.99], [-10.48, 16.04, 13.8], [0.96, 0.96, 14.25], [1.17, 4.38, 14.7], [1.3, 1.91, 15.52], [1.51, 3.44, 15.97], [3.05, 3.65, 16.42], [0.57, 3.78, 17.23], [-10.87, 18.85, 17.68], [-11.08, 15.43, 18.13], [-11.21, 17.91, 18.94], [-11.42, 16.37, 19.39], [-12.9, 16.19, 20.05], [-10.37, 16.04, 20.57], [0.9, 1.06, 21.24], [1.31, 4.52, 21.75], [0.87, 2.1, 22.47], [1.15, 3.57, 23.04], [2.44, 3.46, 24.0], [0.02, 4.14, 24.04], [-11.23, 17.26, 24.1], [-11.27, 16.08, 25.28], [3.04, 6.25, 6.62], [1.91, 5.9, 7.55], [-3.69, 4.46, 7.85], [1.22, 6.89, 8.62], [-3.45, 3.45, 9.1], [-1.91, 3.63, 9.57], [0.56, 8.74, 10.36], [-0.97, 3.99, 10.82], [3.77, 5.52, 11.27], [-1.3, 3.05, 12.09], [3.44, 6.47, 12.54], [1.91, 6.26, 12.99], [-0.57, 1.17, 13.8], [0.96, 5.92, 14.25], [-3.78, 4.38, 14.7], [1.3, 6.86, 15.52], [1.51, 8.39, 15.97], [-1.91, 3.65, 16.42], [0.57, 8.73, 17.23], [-0.96, 3.99, 17.68], [3.78, 5.52, 18.13], [-1.3, 3.05, 18.94], [3.44, 6.47, 19.39], [1.92, 6.23, 19.81], [-0.58, 1.13, 20.63], [1.03, 5.99, 21.13], [-3.88, 4.54, 21.85], [1.5, 7.01, 22.3], [1.25, 8.42, 23.03], [-2.52, 3.93, 24.02], [0.0, 8.24, 24.03], [-1.33, 5.0, 24.1], [-1.39, 6.17, 22.94], [-8.72, 17.43, 38.18], [1.42, 2.7, 37.36], [-10.99, 16.3, 37.08], [-10.4, 19.07, 36.81], [-13.04, 15.28, 35.5], [-10.82, 16.4, 34.16], [-10.21, 19.18, 34.0], [-12.55, 13.05, 33.78], [2.56, 3.28, 32.44], [-10.05, 19.21, 31.0], [0.48, 2.22, 30.85], [-11.79, 15.91, 30.73], [-9.59, 16.96, 29.26], [0.6, 2.11, 27.99], [-11.88, 15.68, 27.95], [3.66, 3.76, 27.64], [-0.79, 1.58, 38.18], [-0.56, 6.66, 37.36], [1.89, 5.41, 37.08], [-2.48, 3.22, 36.81], [-0.16, 4.38, 35.5], [2.06, 5.5, 34.16], [-2.29, 3.33, 34.0], [0.33, 2.15, 33.78], [0.58, 7.24, 32.44], [-2.12, 3.36, 31.0], [-1.5, 6.18, 30.85], [1.09, 5.02, 30.73], [3.29, 6.06, 29.26], [-1.38, 6.07, 27.99], [1.0, 4.78, 27.95], [1.68, 7.72, 27.64], [-2.78, 5.54, 38.18], [-2.54, 10.62, 37.36], [-0.09, 9.37, 37.08], [-4.46, 7.18, 36.81], [-2.15, 8.35, 35.5], [0.08, 9.46, 34.16], [-4.27, 7.29, 34.0], [-1.65, 6.12, 33.78], [-1.4, 11.2, 32.44], [-4.11, 7.32, 31.0], [-3.48, 10.14, 30.85], [-0.89, 8.98, 30.73], [-3.64, 5.07, 29.26], [-3.36, 10.03, 27.99], [-0.98, 8.75, 27.95], [-5.26, 6.73, 27.64], [-4.76, 9.51, 38.18], [-9.47, 9.63, 37.36], [-7.02, 8.38, 37.08], [-6.44, 11.14, 36.81], [-4.13, 12.31, 35.5], [-6.86, 8.47, 34.16], [-6.25, 11.25, 34.0], [-3.63, 10.08, 33.78], [-8.33, 10.21, 32.44], [-6.09, 11.28, 31.0], [-5.46, 14.11, 30.85], [-7.83, 7.99, 30.73], [-5.63, 9.03, 29.26], [-5.34, 14.0, 27.99], [-2.96, 12.71, 27.95], [-7.24, 10.69, 27.64], [-6.74, 13.47, 38.18], [-11.46, 13.59, 37.36], [-9.01, 12.34, 37.08], [-8.42, 15.11, 36.81], [-11.06, 11.32, 35.5], [-8.84, 12.43, 34.16], [-8.23, 15.21, 34.0], [-5.61, 14.04, 33.78], [-10.32, 14.17, 32.44], [-8.07, 15.24, 31.0], [-12.4, 13.12, 30.85], [-9.81, 11.95, 30.73], [-7.61, 13.0, 29.26], [-12.27, 13.01, 27.99], [-9.9, 11.72, 27.95], [-9.22, 14.66, 27.64]], "relaxed_positions_A": [[-6.86, 11.21, 6.62], [-8.0, 10.85, 7.55], [-8.65, 14.36, 7.85], [-8.69, 11.84, 8.62], [-8.4, 13.36, 9.1], [-6.87, 13.54, 9.57], [-9.35, 13.69, 10.36], [-5.92, 13.9, 10.82], [-6.14, 10.48, 11.27], [-6.26, 12.95, 12.09], [-6.47, 11.42, 12.54], [-8.0, 11.21, 12.99], [-5.52, 11.08, 13.8], [-8.94, 10.87, 14.25], [-8.73, 14.29, 14.7], [-8.6, 11.82, 15.52], [-8.39, 13.35, 15.97], [-6.86, 13.56, 16.42], [-9.34, 13.69, 17.23], [-5.92, 13.9, 17.68], [-6.13, 10.48, 18.13], [-6.26, 12.95, 18.94], [-6.47, 11.42, 19.39], [-7.95, 11.24, 20.04], [-5.42, 11.08, 20.57], [-9.01, 10.96, 21.23], [-8.58, 14.42, 21.73], [-9.03, 12.0, 22.47], [-8.76, 13.48, 23.03], [-7.48, 13.37, 24.01], [-9.9, 14.05, 24.01], [-6.27, 12.32, 24.1], [-6.3, 11.13, 25.27], [-6.86, 16.16, 6.62], [-8.0, 15.8, 7.55], [-13.6, 14.36, 7.85], [-8.69, 16.8, 8.62], [-13.36, 13.36, 9.1], [-11.82, 13.54, 9.57], [-9.35, 18.65, 10.36], [-10.88, 13.9, 10.82], [-6.14, 15.43, 11.27], [-11.21, 12.95, 12.09], [-11.42, 11.42, 12.54], [-8.0, 16.16, 12.99], [-10.48, 11.08, 13.8], [-8.94, 15.83, 14.25], [-13.69, 14.29, 14.7], [-8.6, 16.77, 15.52], [-13.35, 13.35, 15.97], [-11.82, 13.56, 16.42], [-9.34, 18.64, 17.23], [-10.87, 13.9, 17.68], [-6.13, 15.43, 18.13], [-11.21, 12.95, 18.94], [-11.42, 11.42, 19.39], [-7.99, 16.14, 19.8], [-10.49, 11.04, 20.63], [-8.87, 15.89, 21.12], [-13.77, 14.44, 21.83], [-8.41, 16.91, 22.3], [-8.65, 18.33, 23.02], [-12.43, 13.85, 24.01], [-9.91, 18.17, 24.01], [-11.24, 14.91, 24.08], [-11.31, 16.09, 22.93], [-1.91, 6.25, 6.62], [-3.05, 5.9, 7.55], [-3.69, 9.41, 7.85], [-3.73, 6.89, 8.62], [-3.45, 8.41, 9.1], [-1.91, 8.59, 9.57], [-4.39, 8.74, 10.36], [-0.97, 8.94, 10.82], [-1.18, 5.52, 11.27], [-1.3, 8.0, 12.09], [-1.51, 6.47, 12.54], [-3.05, 6.26, 12.99], [-0.57, 6.13, 13.8], [-3.99, 5.92, 14.25], [-3.78, 9.34, 14.7], [-3.65, 6.86, 15.52], [-3.44, 8.39, 15.97], [-1.91, 8.6, 16.42], [-4.38, 8.73, 17.23], [-0.96, 8.94, 17.68], [-1.17, 5.52, 18.13], [-1.3, 8.0, 18.94], [-1.51, 6.47, 19.39], [-2.99, 6.28, 20.05], [-0.46, 6.13, 20.57], [-4.06, 6.01, 21.24], [-3.65, 9.47, 21.74], [-4.08, 7.05, 22.47], [-3.8, 8.53, 23.04], [-2.52, 8.43, 24.0], [-4.93, 9.09, 24.03], [-1.33, 7.36, 24.12], [-1.4, 6.16, 25.28], [-1.91, 11.21, 6.62], [-3.05, 10.85, 7.55], [-8.65, 9.41, 7.85], [-3.73, 11.84, 8.62], [-8.4, 8.41, 9.1], [-6.87, 8.59, 9.57], [-4.39, 13.69, 10.36], [-5.92, 8.94, 10.82], [-1.18, 10.48, 11.27], [-6.26, 8.0, 12.09], [-6.47, 6.47, 12.54], [-3.05, 11.21, 12.99], [-5.52, 6.13, 13.8], [-3.99, 10.87, 14.25], [-8.73, 9.34, 14.7], [-3.65, 11.82, 15.52], [-8.39, 8.39, 15.97], [-6.86, 8.6, 16.42], [-4.38, 13.69, 17.23], [-5.92, 8.94, 17.68], [-1.17, 10.48, 18.13], [-6.26, 8.0, 18.94], [-6.47, 6.47, 19.39], [-3.03, 11.18, 19.81], [-5.54, 6.09, 20.63], [-3.92, 10.94, 21.13], [-8.82, 9.48, 21.83], [-3.46, 11.96, 22.3], [-3.7, 13.38, 23.03], [-7.47, 8.9, 24.01], [-4.96, 13.22, 24.02], [-6.28, 9.95, 24.09], [-6.34, 11.14, 22.94], [-11.82, 16.16, 6.62], [-12.95, 15.8, 7.55], [1.26, 4.46, 7.85], [1.22, 1.94, 8.62], [1.5, 3.45, 9.1], [3.04, 3.63, 9.57], [0.56, 3.79, 10.36], [3.99, 3.99, 10.82], [-11.09, 15.43, 11.27], [-11.21, 17.91, 12.09], [-11.42, 16.37, 12.54], [-12.95, 16.16, 12.99], [-10.48, 16.04, 13.8], [0.96, 0.96, 14.25], [1.17, 4.38, 14.7], [1.3, 1.91, 15.52], [1.51, 3.44, 15.97], [3.05, 3.65, 16.42], [0.57, 3.78, 17.23], [-10.87, 18.85, 17.68], [-11.08, 15.43, 18.13], [-11.21, 17.91, 18.94], [-11.42, 16.37, 19.39], [-12.9, 16.2, 20.04], [-10.37, 16.03, 20.57], [0.9, 1.06, 21.24], [1.3, 4.51, 21.74], [0.87, 2.09, 22.47], [1.14, 3.57, 23.04], [2.43, 3.47, 24.0], [0.01, 4.14, 24.03], [-11.23, 17.28, 24.09], [-11.25, 16.08, 25.26], [3.04, 6.25, 6.62], [1.91, 5.9, 7.55], [-3.69, 4.46, 7.85], [1.22, 6.89, 8.62], [-3.45, 3.45, 9.1], [-1.91, 3.63, 9.57], [0.56, 8.74, 10.36], [-0.97, 3.99, 10.82], [3.77, 5.52, 11.27], [-1.3, 3.05, 12.09], [3.44, 6.47, 12.54], [1.91, 6.26, 12.99], [-0.57, 1.17, 13.8], [0.96, 5.92, 14.25], [-3.78, 4.38, 14.7], [1.3, 6.86, 15.52], [1.51, 8.39, 15.97], [-1.91, 3.65, 16.42], [0.57, 8.73, 17.23], [-0.96, 3.99, 17.68], [3.78, 5.52, 18.13], [-1.3, 3.05, 18.94], [3.44, 6.47, 19.39], [1.92, 6.23, 19.81], [-0.59, 1.13, 20.63], [1.03, 5.98, 21.12], [-3.89, 4.53, 21.85], [1.49, 7.0, 22.3], [1.24, 8.41, 23.03], [-2.52, 3.93, 24.01], [0.0, 8.24, 24.05], [-1.33, 4.99, 24.09], [-1.39, 6.18, 22.95], [-8.69, 17.37, 38.17], [1.45, 2.63, 37.35], [-10.96, 16.24, 37.08], [-10.37, 19.0, 36.8], [-13.01, 15.22, 35.49], [-10.79, 16.33, 34.15], [-10.18, 19.11, 33.99], [-12.52, 12.99, 33.78], [2.59, 3.21, 32.44], [-10.05, 19.19, 30.99], [0.49, 2.19, 30.85], [-11.79, 15.85, 30.75], [-9.62, 16.92, 29.25], [0.56, 2.17, 27.98], [-11.94, 15.72, 28.0], [3.67, 3.83, 27.68], [-0.76, 1.51, 38.17], [-0.53, 6.59, 37.35], [1.92, 5.34, 37.08], [-2.45, 3.15, 36.8], [-0.13, 4.32, 35.49], [2.09, 5.43, 34.15], [-2.26, 3.26, 33.99], [0.36, 2.09, 33.78], [0.61, 7.17, 32.44], [-2.13, 3.36, 31.0], [-1.51, 6.15, 30.9], [1.1, 4.96, 30.73], [3.27, 6.09, 29.28], [-1.37, 6.15, 28.02], [0.98, 4.84, 27.93], [1.67, 7.71, 27.6], [-2.75, 5.48, 38.17], [-2.51, 10.56, 37.35], [-0.06, 9.3, 37.08], [-4.43, 7.11, 36.8], [-2.12, 8.28, 35.49], [0.11, 9.4, 34.15], [-4.24, 7.22, 33.99], [-1.62, 6.05, 33.78], [-1.37, 11.14, 32.44], [-4.1, 7.28, 30.99], [-3.44, 10.1, 30.81], [-0.84, 8.94, 30.7], [-3.63, 5.08, 29.19], [-3.38, 10.06, 27.93], [-0.98, 8.82, 27.89], [-5.29, 6.73, 27.56], [-4.73, 9.44, 38.17], [-9.44, 9.56, 37.35], [-6.99, 8.31, 37.08], [-6.41, 11.08, 36.8], [-4.1, 12.24, 35.49], [-6.83, 8.41, 34.15], [-6.22, 11.19, 33.99], [-3.6, 10.01, 33.78], [-8.3, 10.15, 32.44], [-6.03, 11.25, 31.04], [-5.41, 14.08, 30.81], [-7.78, 7.93, 30.71], [-5.59, 8.98, 29.24], [-5.43, 14.03, 27.92], [-3.02, 12.74, 27.9], [-7.37, 10.64, 27.84], [-6.71, 13.4, 38.17], [-11.43, 13.53, 37.35], [-8.98, 12.28, 37.08], [-8.39, 15.04, 36.8], [-11.03, 11.25, 35.49], [-8.81, 12.37, 34.15], [-8.2, 15.15, 33.99], [-5.58, 13.98, 33.78], [-10.29, 14.11, 32.44], [-8.05, 15.23, 31.01], [-12.41, 13.08, 30.84], [-9.82, 11.91, 30.72], [-7.61, 12.98, 29.35], [-12.36, 13.05, 27.96], [-9.99, 11.77, 27.9], [-9.21, 14.61, 27.7]], "largest_force_eV_per_A": 0.018}, "notes_on_the_results": {"warnings": ["The joined cell has rearranged, moving an atom of O in SiO₂ by 2.6 Å, and another search could end elsewhere.", "Alone, the slab of SiO₂ has rearranged, moving an atom of O by 2.6 Å, much as in the joined cell. Its bare levels are that slab's, and the work is measured against it.", "The two joined cells are within 0.1 J/m² of each other, so either may form. The standard errors allow half of the differences between their values.", "The comparison with measurements had each search's own bare slabs and joined cell, so it doesn't test a work that is found this way."]}, "run_times": ["structure search with the learned potential PET-MAD and D3 (278 atoms): 2,120 s on 16 vCPUs (AMD EPYC).", "r²SCAN+rVV10 potentials and edges of a bulk crystal in our DFT code (12 atoms): 4 s on 16 vCPUs (AMD EPYC).", "HSE06 band edges of a bulk crystal in our DFT code (12 atoms): 8 s on 16 vCPUs (AMD EPYC).", "r²SCAN+rVV10 relaxation of a slab in our DFT code, 7 runs (80 to 278 atoms): 222 to 1,362 s each on 16 vCPUs (AMD EPYC).", "r²SCAN+rVV10 single point of a slab in our DFT code, 3 runs (278 atoms): 500 to 534 s each on 60 vCPUs (AMD EPYC, Intel Xeon).", "r²SCAN+rVV10 single point of a slab in our DFT code, 4 runs (80 to 198 atoms): 141 to 256 s each on 16 vCPUs (AMD EPYC).", "r²SCAN+rVV10 single point of the table's slab in our DFT code (198 atoms): 218 s on 16 vCPUs (Intel Xeon).", "r²SCAN+rVV10 single point of a slab in our DFT code, 2 runs (278 atoms): 375 to 411 s each on 60 vCPUs (AMD EPYC).", "r²SCAN+rVV10 single point of a slab in our DFT code, 2 runs (80 to 198 atoms): 87 to 226 s each on 16 vCPUs (AMD EPYC, Intel Xeon).", "potentials and band edges of a bulk crystal in our DFT code, in r²SCAN+rVV10 (12 atoms): 6 s on 16 vCPUs (Intel Xeon).", "search of a film's placings with the learned potential PET-MAD and D3 (278 atoms): 225 s on 16 vCPUs (AMD EPYC).", "r²SCAN+rVV10 relaxation of a slab in our DFT code (278 atoms): 590 s on 32 vCPUs (AMD EPYC).", "HSE06 band edges of SiO₂, at listed points and over the zone, in our DFT code (12 atoms): 13 s on 16 vCPUs (AMD EPYC)."]}